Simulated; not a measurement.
{"series": "Wet etching by OH⁻, with 2 further water molecules: MO₂(OH)–OMO₂OH", "what_changes": "the element M", "about": "These values are gathered from the members' own records, and the series may have further members that aren't given here. A pair of members is compared in the methods that have both. The methods disagree on it if two put it in opposite orders, each by more than any stated margin, and it's otherwise too close to tell if one is within that margin. Signs are counted likewise. A percentage is null where the mean size is within the margin. Agreement between methods doesn't show that they're right.", "quantities": [{"quantity": "the free-energy barrier at 25 °C, in kJ/mol, as the largest rise from the separate reactants, their complex or an intermediate", "methods_and_checks": ["Each cluster is a free molecule, whose name gives the bond that breaks after a dash, or as atoms 1 and 2 of its SMILES, and one step's rate isn't a film's etch rate. The functionals' values are def2-TZVPD single points by PySCF 2.15.1, in SMD water unless another continuum is named, on B3LYP-D4's structures, which a learned potential proposed, and with B3LYP-D4's vibrations. Any CCSD(T) is Psi4 1.11's DLPNO, with MP2's correction to the basis limit and ωB97M-V's solvation. The separate reactants are the cluster alone, and the etchant with its waters, each at 1 mol/L but for water, which is pure. Every method's barrier is along the path whose top is the lowest found by ωB97M-V, though it may start from a minimum beside that path, and every method's highest free energy is on that same path, which needn't be the lowest by the other methods. These calculations missed their check against measurements. ωB97M-V's barriers are 13 kJ/mol (17%) off on average for molecules in water, and order 49 of 53 clearly different pairs rightly, but its differences are about as far off as the measured ones are large. Against films' etch rates it's 27 kJ/mol (30%) off for Si, Ge and their compounds, and 44 (54%) too low for metals' oxides. It orders only 24 of 35 clear pairs of films rightly, and wrongly makes nitride faster than silica in dilute HF, and Ge slower than Si in H₂O₂.", "A metal starts with at most four neighbours here, fewer than it has in many solids, and so may react far more easily than its film. Its levels include its uptake of water, which is taken to be fast, so they aren't like for like with a nonmetal's. It can take up only the case's own few waters, which it shares with any second metal, so it may still have too few.", "Water's own path also runs in such a bath, so a barrier above water's doesn't mean that this etchant slows the step."], "members": [{"member": "MoO₂(OH)–OMoO₂OH", "note": "Hydrolysis.", "ωB97M-V": 25.7, "PBE0-D3(BJ)": 37.5, "r²SCAN-D4": 34.7, "LC-ωPBE-D3(BJ)": 28.7, "ωB97M-V in C-PCM": 14.8}, {"member": "WO₂(OH)–OWO₂OH", "note": "Hydrolysis. Its record lists a doubt.", "ωB97M-V": 25.2, "PBE0-D3(BJ)": 28.8, "r²SCAN-D4": 26.3, "LC-ωPBE-D3(BJ)": 26.4, "ωB97M-V in C-PCM": 22.3}], "agreement": {"margin": 4.0, "all methods": {"on_each_member's_sign": {"agree": 2, "disagree": 0}, "on_each_pair's_order": {"agree": 0, "disagree": 1}}, "PBE0-D3(BJ) against ωB97M-V": {"on_each_member's_sign": {"agree": 2, "disagree": 0}, "on_each_pair's_order": {"agree": 0, "disagree": 0, "too_close_to_tell": 1}, "mean_difference": 7.7, "mean_absolute_difference_as_percent_of_the_mean_size": 30.3, "mean_absolute_difference_in_changes_between_members_as_percent_of_their_mean_size": null}, "r²SCAN-D4 against ωB97M-V": {"on_each_member's_sign": {"agree": 2, "disagree": 0}, "on_each_pair's_order": {"agree": 0, "disagree": 0, "too_close_to_tell": 1}, "mean_difference": 5.05, "mean_absolute_difference_as_percent_of_the_mean_size": 19.8, "mean_absolute_difference_in_changes_between_members_as_percent_of_their_mean_size": null}, "LC-ωPBE-D3(BJ) against ωB97M-V": {"on_each_member's_sign": {"agree": 2, "disagree": 0}, "on_each_pair's_order": {"agree": 0, "disagree": 0, "too_close_to_tell": 1}, "mean_difference": 2.1, "mean_absolute_difference_as_percent_of_the_mean_size": 8.3, "mean_absolute_difference_in_changes_between_members_as_percent_of_their_mean_size": null}, "ωB97M-V in C-PCM against ωB97M-V": {"on_each_member's_sign": {"agree": 2, "disagree": 0}, "on_each_pair's_order": {"agree": 0, "disagree": 0, "too_close_to_tell": 1}, "mean_difference": -6.9, "mean_absolute_difference_as_percent_of_the_mean_size": 27.1, "mean_absolute_difference_in_changes_between_members_as_percent_of_their_mean_size": null}}}, {"quantity": "the path's highest free energy above the separate reactants at 25 °C, in kJ/mol", "methods_and_checks": ["Each cluster is a free molecule, whose name gives the bond that breaks after a dash, or as atoms 1 and 2 of its SMILES, and one step's rate isn't a film's etch rate. The functionals' values are def2-TZVPD single points by PySCF 2.15.1, in SMD water unless another continuum is named, on B3LYP-D4's structures, which a learned potential proposed, and with B3LYP-D4's vibrations. Any CCSD(T) is Psi4 1.11's DLPNO, with MP2's correction to the basis limit and ωB97M-V's solvation. The separate reactants are the cluster alone, and the etchant with its waters, each at 1 mol/L but for water, which is pure. Every method's barrier is along the path whose top is the lowest found by ωB97M-V, though it may start from a minimum beside that path, and every method's highest free energy is on that same path, which needn't be the lowest by the other methods. These calculations missed their check against measurements. ωB97M-V's barriers are 13 kJ/mol (17%) off on average for molecules in water, and order 49 of 53 clearly different pairs rightly, but its differences are about as far off as the measured ones are large. Against films' etch rates it's 27 kJ/mol (30%) off for Si, Ge and their compounds, and 44 (54%) too low for metals' oxides. It orders only 24 of 35 clear pairs of films rightly, and wrongly makes nitride faster than silica in dilute HF, and Ge slower than Si in H₂O₂.", "A metal starts with at most four neighbours here, fewer than it has in many solids, and so may react far more easily than its film. Its levels include its uptake of water, which is taken to be fast, so they aren't like for like with a nonmetal's. It can take up only the case's own few waters, which it shares with any second metal, so it may still have too few.", "Water's own path also runs in such a bath, so a barrier above water's doesn't mean that this etchant slows the step."], "members": [{"member": "MoO₂(OH)–OMoO₂OH", "ωB97M-V": -73.1, "PBE0-D3(BJ)": -79.5, "r²SCAN-D4": -85.8, "LC-ωPBE-D3(BJ)": -69.6, "ωB97M-V in C-PCM": -109.0}, {"member": "WO₂(OH)–OWO₂OH", "ωB97M-V": -101.0, "PBE0-D3(BJ)": -89.8, "r²SCAN-D4": -104.2, "LC-ωPBE-D3(BJ)": -96.8, "ωB97M-V in C-PCM": -148.0}], "agreement": {"margin": 4.0, "all methods": {"on_each_member's_sign": {"agree": 2, "disagree": 0}, "on_each_pair's_order": {"agree": 1, "disagree": 0}}, "PBE0-D3(BJ) against ωB97M-V": {"on_each_member's_sign": {"agree": 2, "disagree": 0}, "on_each_pair's_order": {"agree": 1, "disagree": 0}, "mean_difference": 2.4, "mean_absolute_difference_as_percent_of_the_mean_size": 10.1, "mean_absolute_difference_in_changes_between_members_as_percent_of_their_mean_size": 63.1}, "r²SCAN-D4 against ωB97M-V": {"on_each_member's_sign": {"agree": 2, "disagree": 0}, "on_each_pair's_order": {"agree": 1, "disagree": 0}, "mean_difference": -7.95, "mean_absolute_difference_as_percent_of_the_mean_size": 9.1, "mean_absolute_difference_in_changes_between_members_as_percent_of_their_mean_size": 34.1}, "LC-ωPBE-D3(BJ) against ωB97M-V": {"on_each_member's_sign": {"agree": 2, "disagree": 0}, "on_each_pair's_order": {"agree": 1, "disagree": 0}, "mean_difference": 3.85, "mean_absolute_difference_as_percent_of_the_mean_size": 4.4, "mean_absolute_difference_in_changes_between_members_as_percent_of_their_mean_size": 2.5}, "ωB97M-V in C-PCM against ωB97M-V": {"on_each_member's_sign": {"agree": 2, "disagree": 0}, "on_each_pair's_order": {"agree": 1, "disagree": 0}, "mean_difference": -41.5, "mean_absolute_difference_as_percent_of_the_mean_size": 47.6, "mean_absolute_difference_in_changes_between_members_as_percent_of_their_mean_size": 39.8}}}]}